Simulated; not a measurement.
{"film": "amorphous In–Ti oxide (In:Ti = 5:1)", "defect": "an oxygen vacancy", "series": "Oxygen vacancies in amorphous In–Ti oxide (In:Ti = 5:1), from site to site", "method": "Plane-wave PAW DFT in our DFT code, at the one k-point (¼, ¼, ¼) and at the film's own fixed lattice. r²SCAN found the structures, with the middle of a smooth cutoff at 330 eV in the searches and then at 540 eV. HSE06, DD-PBE0 and HISS are single points at those structures, at 510 eV. DD-PBE0 has 1/ε∞ = 0.24 of exact exchange, by the film's calculated ε∞, and HISS is a double range-separated hybrid. An even number of electrons was relaxed without spin, and then tested for a lower magnetic state in r²SCAN, but in the hybrids' single points only at saddles with a narrow gap, and where Ti has about a fifth or more of r²SCAN's highest filled level. \"HSE06, relaxed\" is no single point, but has each structure converged again in HSE06. At each charge DFT relaxed starting structures about the site, and for a full shell that stayed there a learned potential proposed more. The lowest form at the site was taken, which needn't be the lowest in the cell. Where hops were searched, it then settled, step by step, into any lower minimum that it reaches with its electrons kept, either over less than 0.2 eV or, if that minimum is no hop away, by a way no higher than its lowest hop. Values are for the settled form unless they say otherwise. No search was made for single electrons on one or two Ti ions, which r²SCAN may not hold. A vacancy lies at that O site of the perfect film which is left over when all O are matched to those by the least movement, so it can move while trapped electrons stay on some of the same metals. An ionised one often settles at another site, and its main level then includes that move. Annealing, which wasn't done, would let an ionised one find lower sites and the glass close up further about it, and so raise its levels. Where no other start held two electrons, some moved metals or an O by 1 to 3 Å to make room for them, and how fast such a form arises is unknown. A hop moves an O or H by over 1.5 Å to another site, or changes what an H is bonded to. It keeps any trapped electrons at every minimum and saddle on its way, and in r²SCAN has a barrier back of at least 0.15 eV. Its barrier is r²SCAN's highest saddle over the start, with no zero-point energy or correction for images. Where it has several, those within 0.1 eV of that one were tested too, and some lower ones, as where its prefactor is large. Its rate adds the waiting time over any of them that lengthens the wait by a quarter or more in some method. An untested one may still be the slowest. A rate is along that one way, and counts no time in any minimum but the start. A hop's end may fall further. A single hop may be undone, so these aren't the activation energies of diffusion. Climbing-image nudged elastic bands (NEBs) ran towards the likeliest neighbouring minima. A saddle was sought at each hump, and any that converged was relaxed down both sides, until saddles, or NEBs with no hump, joined the two ends, or a few rounds had run. The lowest hops found are given, with each sort of end in turn. Rates are from harmonic transition-state theory with quantum modes and no thermal expansion, times Skodje and Truhlar's tunnelling factor for a parabolic barrier. A prefactor is one saddle's rate divided by exp(−barrier/kT), so it includes the zero-point energy, which the barrier leaves out. Every method's rate has r²SCAN's prefactor, in which any other mode within 15 cm⁻¹ of zero counts as 15. The modes are the whole cell's, at the lower cutoff. Structures and charges are r²SCAN's. A metal counts as bonded to O and to H within 2.65 and 2.45 Å for In and 2.55 and 2.3 Å for Ti. A bond to O is broken or made if it passes that by 0.15 Å on both sides. Coordinates are in Å from the O, the vacant site, the H or the middle of two H.", "film's_making": "The film is modelled by 6 cubic and periodic cells of 155 atoms, with no surface and no hydrogen of their own. They're fully oxidised (In at +3, Ti at +4), so no cation dopes them, and they have no carriers. A learned potential cooled each from a melt, at 30 K/ps from 1,900 to 700 K, at no pressure. Its cations began mixed at random, and cells so small can't show whether they would separate. 1 more of this film's cells was dropped for beginning to crystallise. r²SCAN relaxed the cells to zero pressure, though a cube keeps a shear stress, mostly of 1 to 2 GPa, and aged them: it put a vacancy (neutral, and +2) or a proton at each O, or a hydride beside each metal atom, relaxed, undid that and relaxed again, and kept forms that were over 0.04 eV lower with no O–O or metal–metal bond. A wider search can still find lower ones. A sputtered or ALD film isn't made so, and its structure may differ.", "known_errors": "A random sample of defects was repeated, across some tens of amorphous oxides of In or Sn with various other cations. At the same structures, 55 r²SCAN barriers differed in VASP by 0.04 eV (root mean square; 5% of their mean). Against the RPA at the same structures, 227 barriers differed by 14% of their mean in r²SCAN, 8% in HSE06, 7% in DD-PBE0 and 18% in HISS (root mean squares). On average r²SCAN's were 7% lower, and HISS's 7% higher. The following tests are of the same methods in amorphous In–Ga–Zn oxides, and not in this film. At 34 sites r²SCAN's search was repeated with twice the effort and another seed. Of their 50 lowest barriers, 37 stayed within 0.05 eV. The rest moved by a median of 24%, and three several-fold, mostly as the defect began in another form. At the full cutoff and with opposite finite differences, 12 hops' r²SCAN prefactors moved by 0.08 of a decade (root mean square; 20%), but the harmonic approximation itself wasn't tested. Converged again in cells eight times as large, in r²SCAN at the lower cutoff, 61 barriers moved by 0.10 eV (root mean square; 12% of their mean), and most where the defect rearranges the film widely. Nine more had saddles whose filled level lay over r²SCAN's conduction edge or within 0.3 eV of it, and at least four of those ionised. Even with their electrons kept at the defect, the nine fell by 25% on average (17% in HSE06 at those structures), and two by over 75%. ", "lab_check": "Nothing that this method gives for defects in this film has been checked against measurements. Against six measured amorphous oxides with Sn or Mg, HSE06's gaps were on average 31% too narrow, and HISS's and DD-PBE0's 12 and 15% off (root mean squares). What follows is of the same method in oxides of In, Ga and Zn alone. We found no measured barrier or rate that is known to be this defect's, so these values are unchecked. Models of films' anneals and transistors' drift that were built on like calculations have missed their tests against measurements.", "cell": {"atoms": "In50 Ti10 O95", "side_Å": 12.55, "film's_density_g/cm³": 6.37}, "site": "cell 3, site 111 (In3Ti), an O that was chosen at random, apart from its cell's others", "charges": [{"charge": "+2", "start": {"vacant_O_site_in_the_perfect_film,_which_isn't_the_chosen_one": {"its_metals_(and_how_many_O_each_has)": "In at 2.04 Å (6 O), In at 2.08 Å (5 O), In at 2.10 Å (6 O)", "Bader_charge_e": -1.25, "electron's_potential_energy_over_the_mean_at_O_eV": 0.07}}, "search": "28 relaxations at neighbouring places, 50 NEBs and 61 saddles", "hops": [{"hop": "the vacancy moves", "saddles_on_the_way": 4, "film's_change": {"furthest_move": "O by 2.69 Å", "move_over_0.5_Å": "10 O, 1 Ti and 1 In", "bonds_broken": "6 In–O and 2 Ti–O", "bonds_made": "8 In–O and 3 Ti–O"}, "saddle": {"its_unstable_mode_moves_most": "O", "moving_O's_metals": "Ti at 1.76 Å (4 O), In at 2.07 Å (5 O)", "atoms_within_3.5_Å_of_the_moving_O_xyz": "O 0.00 0.00 0.00; Ti 0.10 -1.58 -0.77; In 0.54 1.78 -0.92; O -1.41 -1.69 1.45; O 1.54 2.00 1.04; O 1.15 -1.21 -2.22; In -0.26 -0.45 2.74; O -1.35 2.51 -0.65; O 1.66 -0.93 2.28; O -0.11 1.03 -2.82; O -1.76 1.00 2.32; O 1.29 -2.83 -0.09; In 2.97 0.33 1.14; O -1.32 -2.74 -1.03; In -2.72 1.28 -1.67", "imaginary_wavenumber_cm⁻¹": 43}, "end": {"metals_about_the_emptied_site": "In2Ti"}, "end_over_the_start_eV": {"r²SCAN": -0.52, "HSE06": -0.42, "DD-PBE0": -0.43, "HISS": -0.32, "HSE06, relaxed": -0.42}, "barrier_eV": {"r²SCAN": 0.47, "HSE06": 0.35, "DD-PBE0": 0.35, "HISS": 0.27, "HSE06, relaxed": 0.37}, "barrier's_range_across_methods": {"eV": 0.19, "percent_of_their_mean": 53}, "repeats": [{"method": "Exact exchange with RPA correlation in our DFT code, on r²SCAN's orbitals, with a screening cutoff of 200 eV and at the same k-point and structures. The program warns of so coarse a mesh, but in one InGaZnO₄ cell a 2×2×2 one moved a level and two barriers by under 0.01 eV (about 1% of a barrier).", "barrier_eV": 0.34}], "zero-point_change_eV": 0.02, "other_saddles_that_slow_it": [{"over_r²SCAN's_highest_eV": {"r²SCAN": -0.1, "HSE06": 0.09, "DD-PBE0": 0.08, "HISS": 0.25}, "imaginary_wavenumber_cm⁻¹": 126, "zero-point_change_eV": -0.03, "prefactor_THz": {"100 °C": 29.0, "250 °C": 27.0, "400 °C": 26.0}}, {"over_r²SCAN's_highest_eV": {"r²SCAN": -0.13, "HSE06": 0.04, "DD-PBE0": 0.03, "HISS": 0.16}, "imaginary_wavenumber_cm⁻¹": 90, "zero-point_change_eV": -0.03, "prefactor_THz": {"100 °C": 21.0, "250 °C": 20.0, "400 °C": 19.0}}, {"over_r²SCAN's_highest_eV": {"r²SCAN": -0.14, "HSE06": -0.01, "DD-PBE0": -0.02, "HISS": 0.05}, "imaginary_wavenumber_cm⁻¹": 69, "zero-point_change_eV": -0.02, "prefactor_THz": {"100 °C": 7.8, "250 °C": 7.4, "400 °C": 7.3}}], "rates": {"100 °C": {"prefactor_THz": 2.6, "log10_of_the_rate_per_second": {"r²SCAN": 6.1, "HSE06": 7.2, "DD-PBE0": 7.2, "HISS": 6.4, "HSE06, relaxed": 6.9}, "range_in_decades": 1.1}, "250 °C": {"prefactor_THz": 3.2, "log10_of_the_rate_per_second": {"r²SCAN": 8.0, "HSE06": 8.7, "DD-PBE0": 8.7, "HISS": 8.3, "HSE06, relaxed": 8.5}, "range_in_decades": 0.7}, "400 °C": {"prefactor_THz": 3.5, "log10_of_the_rate_per_second": {"r²SCAN": 9.0, "HSE06": 9.5, "DD-PBE0": 9.5, "HISS": 9.3, "HSE06, relaxed": 9.4}, "range_in_decades": 0.5}}, "notes": ["Its rates count the other saddles given too, while the barrier and the prefactor beside them are those of r²SCAN's highest alone. A height over it is from single points at both saddles, as the search left them, with spin tested only at a narrow gap. Relaxed HSE06 takes HSE06's."]}, {"hop": "the vacancy moves", "saddles_on_the_way": 3, "film's_change": {"furthest_move": "O by 2.51 Å", "move_over_0.5_Å": "7 O and 1 In", "bonds_broken": "7 In–O and 1 Ti–O", "bonds_made": "9 In–O and 2 Ti–O"}, "saddle": {"its_unstable_mode_moves_most": "O", "moving_O's_metals": "Ti at 1.79 Å (5 O), In at 2.42 Å (6 O), In at 2.56 Å (5 O)", "atoms_within_3.5_Å_of_the_moving_O_xyz": "O 0.00 0.00 0.00; Ti 0.74 -1.25 -1.04; In 1.29 1.79 -0.98; In 0.44 0.13 2.52; O 2.45 -0.08 -1.00; O -0.71 -2.49 -0.82; O -0.57 2.68 -0.74; O -1.21 1.33 2.23; In -2.05 1.48 -1.61; O 2.21 -0.63 2.05; O 0.64 -1.16 -2.91; O 2.11 2.21 0.98; O 1.98 -2.63 -0.36; In -2.89 0.11 1.65; O 0.80 1.40 -3.00; O -2.41 -0.30 -2.48; O -3.08 1.63 0.28", "imaginary_wavenumber_cm⁻¹": 67}, "end": {"metals_about_the_emptied_site": "In3"}, "end_over_the_start_eV": {"r²SCAN": 0.24, "HSE06": 0.22, "DD-PBE0": 0.23, "HISS": 0.24, "HSE06, relaxed": 0.22}, "barrier_eV": {"r²SCAN": 0.5, "HSE06": 0.51, "DD-PBE0": 0.51, "HISS": 0.53, "HSE06, relaxed": 0.51}, "barrier's_range_across_methods": {"eV": 0.04, "percent_of_their_mean": 7}, "zero-point_change_eV": -0.03, "other_saddles_that_slow_it": [{"over_r²SCAN's_highest_eV": {"r²SCAN": -0.13, "HSE06": -0.07, "DD-PBE0": -0.07, "HISS": -0.01}, "imaginary_wavenumber_cm⁻¹": 126, "zero-point_change_eV": -0.03, "prefactor_THz": {"100 °C": 29.0, "250 °C": 27.0, "400 °C": 26.0}}], "rates": {"100 °C": {"prefactor_THz": 25.0, "log10_of_the_rate_per_second": {"r²SCAN": 6.7, "HSE06": 6.5, "DD-PBE0": 6.5, "HISS": 6.0, "HSE06, relaxed": 6.4}, "range_in_decades": 0.7}, "250 °C": {"prefactor_THz": 23.0, "log10_of_the_rate_per_second": {"r²SCAN": 8.6, "HSE06": 8.4, "DD-PBE0": 8.4, "HISS": 8.0, "HSE06, relaxed": 8.4}, "range_in_decades": 0.6}, "400 °C": {"prefactor_THz": 22.0, "log10_of_the_rate_per_second": {"r²SCAN": 9.6, "HSE06": 9.5, "DD-PBE0": 9.5, "HISS": 9.1, "HSE06, relaxed": 9.4}, "range_in_decades": 0.5}}, "notes": ["Its rates count the other saddle given too, while the barrier and the prefactor beside them are those of r²SCAN's highest alone. A height over it is from single points at both saddles, as the search left them, with spin tested only at a narrow gap. Relaxed HSE06 takes HSE06's."]}, {"hop": "the vacancy moves", "saddles_on_the_way": 3, "film's_change": {"furthest_move": "O by 2.07 Å", "move_over_0.5_Å": "5 O", "bonds_broken": "5 In–O and 1 Ti–O", "bonds_made": "5 In–O and 1 Ti–O"}, "saddle": {"its_unstable_mode_moves_most": "O", "moving_O's_metals": "In at 2.04 Å (5 O), In at 2.08 Å (5 O), In at 2.50 Å (6 O)", "atoms_within_3.5_Å_of_the_moving_O_xyz": "O 0.00 0.00 0.00; In 1.82 0.71 -0.60; In -1.72 0.09 -1.17; In -0.97 1.71 1.53; Ti 1.02 -2.41 -0.44; O -2.58 0.28 0.84; O -0.01 -2.40 1.63; O -0.66 0.09 2.84; O 2.65 -1.28 -0.32; O 1.52 0.23 -2.59; In -1.94 -1.41 1.93; O 2.58 1.07 1.43; O -2.15 -1.69 -2.00; O 1.05 -2.30 -2.28; O -1.09 0.59 -3.23; O -0.52 3.41 0.33; O -2.55 1.96 -1.28", "imaginary_wavenumber_cm⁻¹": 168}, "end": {"metals_about_the_emptied_site": "In4"}, "end_over_the_start_eV": {"r²SCAN": 0.09, "HSE06": 0.1, "DD-PBE0": 0.1, "HISS": 0.1, "HSE06, relaxed": 0.09}, "barrier_eV": {"r²SCAN": 0.55, "HSE06": 0.63, "DD-PBE0": 0.62, "HISS": 0.67, "HSE06, relaxed": 0.62}, "barrier's_range_across_methods": {"eV": 0.13, "percent_of_their_mean": 20}, "zero-point_change_eV": -0.05, "other_saddles_that_slow_it": [{"over_r²SCAN's_highest_eV": {"r²SCAN": -0.18, "HSE06": -0.19, "DD-PBE0": -0.19, "HISS": -0.16}, "imaginary_wavenumber_cm⁻¹": 126, "zero-point_change_eV": -0.03, "prefactor_THz": {"100 °C": 29.0, "250 °C": 27.0, "400 °C": 26.0}}], "rates": {"100 °C": {"prefactor_THz": 140.0, "log10_of_the_rate_per_second": {"r²SCAN": 6.7, "HSE06": 5.7, "DD-PBE0": 5.7, "HISS": 5.0, "HSE06, relaxed": 5.7}, "range_in_decades": 1.7}, "250 °C": {"prefactor_THz": 120.0, "log10_of_the_rate_per_second": {"r²SCAN": 8.7, "HSE06": 8.0, "DD-PBE0": 8.1, "HISS": 7.5, "HSE06, relaxed": 8.1}, "range_in_decades": 1.2}, "400 °C": {"prefactor_THz": 110.0, "log10_of_the_rate_per_second": {"r²SCAN": 9.9, "HSE06": 9.3, "DD-PBE0": 9.3, "HISS": 8.9, "HSE06, relaxed": 9.3}, "range_in_decades": 1.0}}, "notes": ["Its rates count the other saddle given too, while the barrier and the prefactor beside them are those of r²SCAN's highest alone. A height over it is from single points at both saddles, as the search left them, with spin tested only at a narrow gap. Relaxed HSE06 takes HSE06's."]}]}, {"charge": "0", "start": {"vacant_O_site_in_the_perfect_film": {"its_metals_(and_how_many_O_each_has)": "Ti at 2.03 Å (5 O), In at 2.18 Å (6 O), In at 2.22 Å (6 O), In at 2.33 Å (6 O)", "Bader_charge_e": -1.3, "electron's_potential_energy_over_the_mean_at_O_eV": 0.08}, "trapped_electrons": {"of_the_highest_filled_level": "In with 4 O has 28% (and gains 0.82 e), Ti with 4 O has 5% (and gains 0.07 e)", "closest_of_those_metals": "In–Ti at 3.10 Å, against 3.07 in the perfect film"}}, "search": "15 relaxations at neighbouring places, 13 NEBs and 16 saddles", "ionising": "It can give electrons to the conduction band. In r²SCAN the lowest such way found has its top 0.02 eV over the start. That is only an upper bound, and has no rate, since the band lies well over its true edge at this k-point.", "hops": "None with a converged saddle and its electrons trapped all the way was found within about 3.5 eV, which doesn't show that there is none.", "notes": ["The search went on past any minimum in which its electrons stayed on the same two metals, or in the same lone pair of a Sn, Sb or Ge, and counted that as its own site."]}], "note_on_the_runs": "A run of rough relaxations has up to four, with the time of all and the steps of the longest.", "run_times": ["rough r²SCAN relaxations of a search, in our DFT code, 16 runs (154 atoms): 162 to 1,813 s each on 4 vCPUs (AMD EPYC, Intel Xeon).", "rough r²SCAN bands, with their saddles and descents, in our DFT code, 63 runs (154 atoms): 248 to 4,911 s each on 4 vCPUs (AMD EPYC, Intel Xeon).", "r²SCAN saddle search and single point, in our DFT code, 4 runs (154 atoms): 743 to 1,393 s each on 8 vCPUs (Intel Xeon).", "single points in HSE06, DD-PBE0, HISS, with the search for lower states, in our DFT code, 6 runs (154 atoms): 42 to 79 s each on one H100.", "HSE06 saddle search and single point, in our DFT code, 3 runs (154 atoms): 30 to 38 s each on one H100.", "r²SCAN relaxation and single point, in our DFT code, 3 runs (154 atoms): 449 to 736 s each on 8 vCPUs (Intel Xeon).", "HSE06 relaxation and single point, in our DFT code, 3 runs (154 atoms): 21 to 33 s each on one H100.", "the whole cell's rough r²SCAN force constants, by finite differences, in our DFT code, 7 runs (154 atoms): 141 to 179 s each on one H100.", "single point with r²SCAN, then the RPA, in our DFT code, 2 runs (154 atoms): 82 to 99 s each on one H100.", "single points in r²SCAN, HSE06, DD-PBE0, HISS, with the search for lower states, in our DFT code, 6 runs (154 atoms): 42 to 46 s each on one H100."]}